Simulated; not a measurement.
{"material": "Fm-3m Ca(111) on Fddd RuGa₂(001)", "family": "metals on semiconductors and insulators", "design": {"substrate": "RuGa2", "film": "Ca", "fit": 1}, "method": "One abrupt interface between two stoichiometric slabs in vacuum, at 0 K, with the film strained to the substrate. Indices are on the axes of each space group's standard setting. Each crystal was relaxed beforehand in r²SCAN+rVV10 in VASP. The learned potential PET-MAD ranked its faces and endings, and with D3 chose the arrangement, and but for magnetic metals and some other magnets set the film's thinning and inner displacements and each slab's far face, which DFT holds as they are. r²SCAN+rVV10 in our DFT code (PAW, 480 eV, dipole correction) relaxed up to 6 Å on each side of the interface, and the same atoms of each slab alone, for up to three pairs of endings. The values are those of the pair with the highest work of separation less the cost of its two cuts, which is the potential's less what the bare slabs gain in DFT. Band edges are those of the unstrained bulk crystals in HSE06, plus any spin–orbit shift from r²SCAN in VASP, lined up by the atoms' potentials in each slab's middle, and followed to the interface along any field there.", "check_against_measurements": {"summary": "The barriers were compared with published measurements on 249 pairs, whatever face was measured and with a pair's two barriers related by its measured gap, and were 0.45 eV off for electrons and 0.53 for holes (root mean square), with the largest misses on wide gaps. Their differences between two substrates under one metal beat predicting none, though for electrons only narrowly without the gaps of over 5 eV, but those between two metals on one substrate didn't: they were 0.44 eV off against 0.38, though 70% of those measured at 0.2 eV or more had the right sign. The works were compared with those of 62 pairs, mostly from liquid drops on ceramics or glass and then raised by 28% (the median by which the solid metals' calculated surface energies exceed their liquids' measured surface tensions), and were 0.76 J/m² too high on average, most of all on nitrides, SiC and diamond, and their differences were worse than predicting none (1.04 against 0.54 J/m²). The dipole is unchecked. Where two metals' barriers were calculated to differ by 0.65 eV or more, the measured difference was typically a third of that, so a ranking of metals is the calculation's, and may not hold in real contacts. The 25 electron barriers that were calculated at 0.6 eV or less, with 1.5 eV or more for holes, were 0.5 eV too low on average. About a fifth of the library was added after this comparison: most of its magnets, ordered alloys and semimetals, every crystal of over 24 atoms, and those with Pr, Nd or a noble gas. Eleven electron barriers with those metals, seven of them Cr's, were then 0.77 eV off, or 0.43 without Cr on BN, which was 2.2 eV too low. Three more were stopped unfinished.", "properties": {"electron barrier": {"bar": "missed, with an error in a change of substrate of 0.63 eV, against a bar of 0.40 and 1.31 for predicting no change", "least_change_taken_as_resolved": "0.65 eV"}, "hole barrier": {"bar": "missed, with an error in a change of substrate of 0.80 eV, against a bar of 0.40 and 1.71 for predicting no change", "least_change_taken_as_resolved": "0.8 eV"}}, "failed": {"a barrier's change between two metals on one substrate": "an error of 0.44 eV, against a bar of 0.40 and 0.38 for predicting no change", "work of separation": "an error in a change of 1.04 J/m², against a bar of 0.45 and 0.54 for predicting no change"}}, "known_limit": "Against measurements of liquid metals on crystals with a gap, this method's works of separation did worse than predicting no change. They are those of ideal, clean faces, and can be many times the measured ones, above all on diamond, SiC and nitrides.", "warnings": ["Nothing tests how far the two crystals would react in time, or whether this interface could be grown. Other faces, endings or oxygen contents can give very different values."], "caution": "Some of these results are doubtful; see the notes after them.", "substrate": {"formula": "RuGa2", "space_group": "Fddd", "lattice_lengths_A": [4.714, 8.158, 8.668], "face": "(001)", "cells_in_the_ending": 1, "outer_planes_before_relaxing": "RuGa₂, RuGa₂ at 2.2 Å", "on_the_relaxed_bare_face": "each element's outermost atom lies at a depth of 0.0 Å for Ga and 0.2 Å for Ru", "hse06_gap_eV": 0.59, "r2scan_rvv10_gap_without_spin_orbit_coupling_eV": 0.28, "spin_orbit_coupling_included": true, "bare_ionisation_energy_eV": 4.28, "bare_electron_affinity_eV": 3.69}, "film": {"formula": "Ca", "space_group": "Fm-3m", "lattice_lengths_A": [5.555, 5.555, 5.555], "face": "(111)", "cells_in_the_ending": 1, "outer_planes_before_relaxing": "Ca, Ca at 3.2 Å", "note": "The lattice lengths are the unstrained crystal's, and the bare levels the strained film's.", "bare_work_function_eV": 2.95}, "fit": "4 cells of Ca(111) on 3 of RuGa₂(001), with [1-10] along [010], in 57.7 Å² and 115 atoms; the film is strained by +3.9% and +3.8% in the plane and −1.2% along its normal", "values": {"electron_barrier_eV": 0.94, "hole_barrier_eV": -0.35, "work_of_separation_J_per_m2": 2.09, "shortest_distance_across_A": 2.85, "interface_dipole_eV": -1.69}, "standard_errors": {"electron_barrier_eV": 0.35, "hole_barrier_eV": 0.35, "interface_dipole_eV": 0.35}, "definitions": {"electron_barrier_eV": "The substrate's conduction edge less the Fermi level.", "hole_barrier_eV": "The Fermi level less the substrate's valence edge.", "work_of_separation_J_per_m2": "The energy to part the interface into two relaxed slabs, with the film still strained.", "shortest_distance_across_A": "The shortest distance between an atom of the substrate and one of the film.", "interface_dipole_eV": "How far joining raises the film's levels against the substrate's, from where a common vacuum level puts them.", "standard_errors": "Rough allowances for tied endings, a field in a slab, charge in r²SCAN's bands or a semimetal's gap on the k-mesh. They aren't statistical, and leave out the method's own error."}, "search": ["the learned potential PET-MAD, with D3's dispersion, relaxed 32 placings, and has a work of separation of 2.10 J/m² for this one", "RuGa₂ ends, before relaxing and in one cell of its face, in RuGa₂, RuGa₂ at 2.2 Å"], "other_endings": [], "bonding": "shortest distance across 2.85 Å (Ca–Ga, the film's atom first); contacts within 1.17 times their covalent radii and 0.7 Å of both atoms' shortest: Ca–Ga 17.3 per nm² at 2.85–3.45 Å, Ca–Ru 6.9 per nm² at 2.87–3.24 Å", "structure": {"cell_A": [[7.063, 4.082, 0.0], [-7.07, 4.082, 0.0], [0.0, 0.0, 48.0]], "symbols": "Ru Ga Ga Ru Ga Ga Ru Ga Ga Ru Ga Ga Ru Ga Ga Ru Ga Ga Ru Ga Ga Ru Ga Ga Ru Ga Ga Ru Ga Ga Ru Ga Ga Ru Ga Ga Ru Ga Ga Ru Ga Ga Ru Ga Ga Ru Ga Ga Ru Ga Ga Ru Ga Ga Ru Ga Ga Ru Ga Ga Ru Ga Ga Ru Ga Ga Ru Ga Ga Ru Ga Ga Ru Ga Ga Ru Ga Ga Ru Ga Ga Ru Ga Ga Ru Ga Ga Ru Ga Ga Ru Ga Ga Ru Ga Ga Ru Ga Ga Ca Ca Ca Ca Ca Ca Ca Ca Ca Ca Ca Ca Ca Ca Ca Ca", "substrate_atoms": 99, "positions_from_the_learned_potential_A": [[-1.19, 6.12, 7.29], [1.21, 4.74, 7.07], [1.13, 7.5, 7.07], [-2.36, 4.08, 9.43], [-0.01, 5.42, 9.34], [-4.72, 2.75, 9.34], [-0.0, 4.08, 11.57], [0.02, 6.8, 11.53], [2.33, 5.44, 11.53], [1.17, 6.12, 13.7], [-3.55, 3.39, 13.7], [-1.16, 4.77, 13.7], [-1.18, 6.12, 15.87], [1.19, 4.77, 15.87], [1.15, 7.47, 15.87], [-2.36, 4.08, 18.04], [-0.02, 5.43, 18.04], [-4.7, 2.73, 18.04], [-0.0, 4.08, 20.2], [0.01, 6.81, 20.2], [2.33, 5.43, 20.2], [1.17, 6.12, 22.37], [-3.55, 3.39, 22.37], [-1.16, 4.77, 22.37], [-1.18, 6.12, 24.51], [1.18, 4.78, 24.55], [1.17, 7.46, 24.53], [-2.36, 4.1, 26.65], [-0.02, 5.49, 26.75], [-4.69, 2.72, 26.74], [-0.01, 4.05, 28.78], [-0.03, 6.93, 29.02], [2.39, 5.4, 28.98], [1.17, 2.04, 7.29], [-3.5, 4.74, 7.07], [3.49, 3.42, 7.07], [-0.01, 8.16, 9.43], [-4.72, 5.42, 9.34], [4.7, 2.75, 9.34], [-4.72, 4.08, 11.57], [2.38, 2.72, 11.53], [-2.38, 5.44, 11.53], [3.53, 2.04, 13.7], [5.87, 3.39, 13.7], [1.19, 0.69, 13.7], [1.18, 2.04, 15.87], [-3.52, 4.77, 15.87], [3.51, 3.39, 15.87], [0.0, 0.0, 18.04], [2.34, 1.35, 18.04], [4.73, 2.73, 18.04], [-4.71, 4.08, 20.2], [2.37, 2.73, 20.2], [-2.38, 5.43, 20.2], [3.53, 2.04, 22.37], [5.87, 3.39, 22.37], [1.19, 0.69, 22.37], [1.19, 2.04, 24.51], [-3.54, 4.79, 24.54], [3.53, 3.39, 24.55], [0.0, 8.15, 26.65], [2.33, 1.37, 26.74], [-2.35, 6.76, 26.75], [-4.71, 4.08, 28.86], [2.32, 2.77, 28.99], [-2.33, 5.34, 29.01], [3.52, 6.12, 7.29], [5.92, 4.74, 7.07], [-1.22, 3.42, 7.07], [2.35, 4.08, 9.43], [4.7, 5.42, 9.34], [-0.01, 2.75, 9.34], [4.71, 4.08, 11.57], [-2.34, 2.72, 11.53], [-0.02, 1.36, 11.53], [-1.18, 2.04, 13.7], [1.16, 3.39, 13.7], [3.55, 4.77, 13.7], [-3.53, 2.04, 15.87], [-1.16, 0.69, 15.87], [-1.2, 3.39, 15.87], [2.35, 4.08, 18.04], [4.69, 5.43, 18.04], [0.02, 2.73, 18.04], [4.71, 4.08, 20.2], [-2.34, 2.73, 20.2], [-0.02, 1.35, 20.2], [-1.18, 2.04, 22.37], [1.16, 3.39, 22.37], [3.55, 4.77, 22.37], [3.52, 6.12, 24.51], [-1.14, 0.69, 24.51], [-1.22, 3.4, 24.51], [2.36, 4.08, 26.69], [4.68, 5.4, 26.63], [0.03, 2.78, 26.62], [4.72, 4.12, 28.78], [-2.31, 2.71, 28.77], [-0.04, 1.38, 28.74], [4.1, 3.08, 40.93], [-5.32, 3.08, 37.84], [-4.13, 5.16, 34.69], [0.71, 1.03, 31.45], [0.57, 1.04, 40.93], [-1.79, 5.12, 37.84], [-0.57, 7.16, 34.66], [4.24, 3.25, 31.41], [0.57, 5.12, 40.93], [-1.78, 1.04, 37.84], [-0.64, 3.05, 34.67], [-3.16, 3.14, 31.45], [-2.96, 3.08, 40.93], [1.75, 3.08, 37.84], [2.91, 5.13, 34.67], [0.45, 5.0, 31.4]], "relaxed_positions_A": [[-1.19, 6.12, 7.29], [1.21, 4.74, 7.07], [1.13, 7.5, 7.07], [-2.36, 4.08, 9.43], [-0.01, 5.42, 9.34], [-4.72, 2.75, 9.34], [-0.0, 4.08, 11.57], [0.02, 6.8, 11.53], [2.33, 5.44, 11.53], [1.17, 6.12, 13.7], [-3.55, 3.39, 13.7], [-1.16, 4.77, 13.7], [-1.18, 6.12, 15.87], [1.19, 4.77, 15.87], [1.15, 7.47, 15.87], [-2.36, 4.08, 18.04], [-0.02, 5.43, 18.04], [-4.7, 2.73, 18.04], [-0.0, 4.08, 20.2], [0.01, 6.81, 20.2], [2.33, 5.43, 20.2], [1.17, 6.12, 22.37], [-3.55, 3.39, 22.37], [-1.16, 4.77, 22.37], [-1.18, 6.12, 24.54], [1.18, 4.77, 24.56], [1.18, 7.46, 24.54], [-2.36, 4.11, 26.68], [-0.01, 5.49, 26.77], [-4.69, 2.72, 26.76], [-0.01, 4.03, 28.82], [-0.01, 6.96, 29.03], [2.39, 5.38, 29.0], [1.17, 2.04, 7.29], [-3.5, 4.74, 7.07], [3.49, 3.42, 7.07], [-0.01, 8.16, 9.43], [-4.72, 5.42, 9.34], [4.7, 2.75, 9.34], [-4.72, 4.08, 11.57], [2.38, 2.72, 11.53], [-2.38, 5.44, 11.53], [3.53, 2.04, 13.7], [5.87, 3.39, 13.7], [1.19, 0.69, 13.7], [1.18, 2.04, 15.87], [-3.52, 4.77, 15.87], [3.51, 3.39, 15.87], [0.0, 0.0, 18.04], [2.34, 1.35, 18.04], [4.73, 2.73, 18.04], [-4.71, 4.08, 20.2], [2.37, 2.73, 20.2], [-2.38, 5.43, 20.2], [3.53, 2.04, 22.37], [5.87, 3.39, 22.37], [1.19, 0.69, 22.37], [1.19, 2.04, 24.53], [-3.54, 4.79, 24.54], [3.53, 3.39, 24.56], [0.01, 8.14, 26.67], [2.34, 1.36, 26.75], [-2.35, 6.77, 26.77], [-4.71, 4.09, 28.9], [2.33, 2.79, 29.0], [-2.33, 5.31, 29.03], [3.52, 6.12, 7.29], [5.92, 4.74, 7.07], [-1.22, 3.42, 7.07], [2.35, 4.08, 9.43], [4.7, 5.42, 9.34], [-0.01, 2.75, 9.34], [4.71, 4.08, 11.57], [-2.34, 2.72, 11.53], [-0.02, 1.36, 11.53], [-1.18, 2.04, 13.7], [1.16, 3.39, 13.7], [3.55, 4.77, 13.7], [-3.53, 2.04, 15.87], [-1.16, 0.69, 15.87], [-1.2, 3.39, 15.87], [2.35, 4.08, 18.04], [4.69, 5.43, 18.04], [0.02, 2.73, 18.04], [4.71, 4.08, 20.2], [-2.34, 2.73, 20.2], [-0.02, 1.35, 20.2], [-1.18, 2.04, 22.37], [1.16, 3.39, 22.37], [3.55, 4.77, 22.37], [3.52, 6.13, 24.53], [-1.14, 0.68, 24.52], [-1.22, 3.4, 24.52], [2.36, 4.09, 26.72], [4.69, 5.4, 26.64], [0.02, 2.78, 26.64], [4.73, 4.14, 28.82], [-2.32, 2.73, 28.78], [-0.03, 1.36, 28.76], [4.06, 3.09, 41.0], [-5.35, 3.09, 37.9], [-4.13, 5.15, 34.78], [0.71, 1.04, 31.49], [0.53, 1.05, 41.0], [-1.82, 5.13, 37.9], [-0.6, 7.18, 34.77], [4.21, 3.16, 31.47], [0.53, 5.13, 41.0], [-1.82, 1.04, 37.9], [-0.64, 3.08, 34.75], [-3.13, 3.12, 31.49], [-3.0, 3.09, 41.0], [1.71, 3.09, 37.9], [2.89, 5.12, 34.75], [0.46, 5.05, 31.46]], "largest_force_eV_per_A": 0.021}, "notes_on_the_results": {"warnings": ["Alone, the slab of RuGa₂ has states deep in its gap, as a face that isn't fully reconstructed does. Its bare levels, the dipole and the work may therefore be far from a real surface's, and so may the line-up where the crystals hardly bond.", "The Fermi level has reached r²SCAN's own valence band, whose carriers hold it back, so the barriers are less sure. The edges are read just behind the relaxed atoms.", "A negative barrier's size isn't reliable, since the edges were corrected after the charge had settled, and the k-mesh misses the band's extremum. It means that there is little or no barrier, and that the other is about the gap."]}, "run_times": ["structure search with the learned potential PET-MAD and D3 (115 atoms): 153 s on 16 vCPUs (AMD EPYC).", "r²SCAN+rVV10 potentials and edges of a bulk crystal in our DFT code (6 atoms): 5 s on 16 vCPUs (AMD EPYC).", "HSE06 band edges of a bulk crystal in our DFT code (6 atoms): 21 s on 16 vCPUs (AMD EPYC).", "r²SCAN+rVV10 relaxation of a slab in our DFT code, 2 runs (99 to 115 atoms): 325 to 392 s each on 16 vCPUs (Intel Xeon).", "r²SCAN+rVV10 single point of a slab in our DFT code, 2 runs (99 to 115 atoms): 224 to 390 s each on 60 vCPUs (AMD EPYC, Intel Xeon).", "r²SCAN+rVV10 relaxation of a slab in our DFT code (16 atoms): 46 s on 16 vCPUs (Intel Xeon).", "r²SCAN+rVV10 single point of a slab in our DFT code (16 atoms): 31 s on 16 vCPUs (AMD EPYC)."]}